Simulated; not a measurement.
{"property": "wetting of a surface by a metal: the energies of its first pseudomorphic layers", "metal": "Re", "substrate": "bare ZrN(100)", "series": ["Whole layers on bare ZrN(100), by the metal", "Whole layers of Re, by the substrate"], "slab": "The slab was cut from the bulk crystal, with 8 atomic layers. The lowest 2 are held at the bulk's places. Its cell has 16 atoms. ", "method": "Plane-wave PAW DFT, with a dipole correction, a 15×15 k-mesh and 0.15 eV of Gaussian smearing, from which the energies are extrapolated to none. r²SCAN+rVV10 (cutoff 510 eV) chose the structures. PBEsol (510 eV), rev-vdW-DF2 (510 eV) and RPBE (510 eV) relaxed those again wherever they give a value, with no wider search. All are on r²SCAN+rVV10's lattice. In the DFT code each final energy had a search for lower electronic states with collinear spins, which doesn't try every magnetic order. There is no spin–orbit, zero-point or thermal term, and no vibrations were calculated. The free atom is in each method's lowest state, which needn't be the real atom's.", "search": "Each layer has one atom in the face's smallest cell. It was relaxed from several symmetric places on each of the lowest stacks so far. Each method then relaxed the best again from a shifted start with no symmetry, while the other places may be saddles. The face's smallest cell allows nothing with a longer period, such as a slightly denser or looser layer, a dislocation, a ripple, or an alloy or antiferromagnetic order within a layer, any of which could lie lower. The clean face is unreconstructed too, which favours wetting where the real one reconstructs.", "definitions": "A layer's energy is the best stack's with it less the best without it, for each atom, over the unstrained bulk metal. If the first is negative, a whole layer is lower than large islands on this bare surface, so the metal wets it in equilibrium. If it's positive, this pseudomorphic layer alone doesn't wet.", "known_errors": "This method missed our own mark against measurements. In r²SCAN+rVV10 the first layer's sign gave the observed growth in 29 of 35 pairs, and wrongly said 'wets' in 1 and 'does not wet' in 5, while guessing that metals alone are wetted gets 29. Most of the latter misses are cobalt's. Real growth needn't be in equilibrium, and no nitride or carbide was among those pairs. On twelve of their own faces, metals' layers, which should be zero, were within 0.04 eV of it (about 1% of their cohesive energies). The smallest cell can hold a layer that isn't stable. ", "layers'_energies_over_the_bulk_metal_eV": {"layer 1": {"r²SCAN+rVV10": 2.84, "PBEsol": 2.85, "rev-vdW-DF2": 2.67, "RPBE": 2.68}, "layer 2": {"r²SCAN+rVV10": -1.02, "PBEsol": -1.0, "rev-vdW-DF2": -0.99, "RPBE": -1.0}, "layer 3": {"r²SCAN+rVV10": 0.53, "PBEsol": 0.6, "rev-vdW-DF2": 0.56, "RPBE": 0.51}}, "agreement_on_the_sign": {"layer 1": "all 4 methods agree", "layer 2": "all 4 methods agree", "layer 3": "all 4 methods agree"}, "first_layer's_change_of_the_surface_energy_J_per_m2": {"r²SCAN+rVV10": 4.34, "PBEsol": 4.36, "rev-vdW-DF2": 4.08, "RPBE": 4.1}, "first_layer's_binding_against_free_atoms_eV": {"r²SCAN+rVV10": 5.12, "PBEsol": 5.94, "rev-vdW-DF2": 5.41, "RPBE": 4.36}, "free_atom's_unpaired_electrons": {"r²SCAN+rVV10": 5.0, "PBEsol": 5.0, "rev-vdW-DF2": 5.0, "RPBE": 5.0}, "bulk_metal_cohesive_energy_eV": {"r²SCAN+rVV10": 7.96, "PBEsol": 8.79, "rev-vdW-DF2": 8.08, "RPBE": 7.05}, "in_r²SCAN+rVV10": {"surface_cell_ang": [[2.693, -1.795], [1.795, 2.693]], "bulk_metal": "hcp, with a = 2.752 Å and c = 4.453 Å", "principal_strains_of_the_layers_percent": {"against bcc (100) at the same volume per atom": [5.1, 5.1]}, "clean_slab": {"work_function_eV": 2.23}, "with 1 layer": {"neighbours_beneath_from_the_first_layer_up": ["1 N at 1.98 Å, and straight above N at a depth of 1.98 Å"], "top_layer's_other_places_over_this_one_eV": {"2 Zr at 2.80 Å and 2 N at 3.19 Å": 1.68, "1 Zr at 2.54 Å, and straight above Zr at a depth of 2.54 Å": 2.05}, "bader_charges_from_the_first_layer_up_e": [-0.25], "Hirshfeld_moments_from_the_first_layer_up_muB": [0.0], "top_layer's_d_band_centre_within_-10_to_8_eV_of_the_Fermi_level_eV": -0.33, "work_function_eV": 3.97, "atoms_ang": ["Zr 0.000 0.000 2.000", "N 2.244 0.449 2.000", "N 0.000 0.000 4.289", "Zr 2.244 0.449 4.289", "Zr 0.000 0.000 6.579", "N 2.244 0.449 6.589", "N 0.000 0.000 8.866", "Zr 2.244 0.449 8.876", "Zr 0.000 0.000 11.172", "N 2.244 0.449 11.144", "N 0.000 0.000 13.481", "Zr 2.244 0.449 13.420", "Zr 0.000 0.000 15.762", "N 2.244 0.449 15.750", "Zr 2.244 0.449 18.149", "N 0.000 0.000 17.906", "Re 0.000 0.000 19.885"]}, "with 2 layers": {"neighbours_beneath_from_the_first_layer_up": ["1 N at 2.10 Å, and straight above N at a depth of 2.10 Å", "4 Re at 2.58 Å, and straight above Zr at a depth of 3.14 Å"], "bader_charges_from_the_first_layer_up_e": [0.01, -0.16], "Hirshfeld_moments_from_the_first_layer_up_muB": [0.0, 0.0], "top_layer's_d_band_centre_within_-10_to_8_eV_of_the_Fermi_level_eV": -0.96, "work_function_eV": 4.52, "atoms_ang": ["Zr 0.000 0.000 2.000", "N 2.244 0.449 2.000", "N 0.000 0.000 4.289", "Zr 2.244 0.449 4.289", "Zr 0.000 0.000 6.585", "N 2.244 0.449 6.583", "N 0.000 0.000 8.867", "Zr 2.244 0.449 8.871", "Zr 0.000 0.000 11.164", "N 2.244 0.449 11.151", "N 0.000 0.000 13.449", "Zr 2.244 0.449 13.433", "Zr 0.000 0.000 15.710", "N 2.244 0.449 15.772", "Zr 2.244 0.449 18.087", "N 0.000 0.000 17.938", "Re 0.000 0.000 20.041", "Re 2.244 0.449 21.230"]}, "with 3 layers": {"neighbours_beneath_from_the_first_layer_up": ["1 N at 2.10 Å, and straight above N at a depth of 2.10 Å", "2 Re at 2.75 Å and 2 Re at 2.82 Å, and straight above Zr at a depth of 3.45 Å", "2 Re at 2.52 Å, 2 Re at 2.62 Å and 1 Re at 2.75 Å, and straight above Re at a depth of 2.75 Å"], "bader_charges_from_the_first_layer_up_e": [-0.19, 0.15, -0.19], "Hirshfeld_moments_from_the_first_layer_up_muB": [0.0, 0.0, 0.0], "top_layer's_d_band_centre_within_-10_to_8_eV_of_the_Fermi_level_eV": -0.89, "work_function_eV": 4.35, "atoms_ang": ["Zr 0.000 0.000 2.000", "N 2.244 0.449 2.000", "N 0.000 0.000 4.289", "Zr 2.244 0.449 4.289", "Zr 0.000 0.000 6.582", "N 2.245 0.449 6.586", "N 0.001 0.000 8.873", "Zr 2.245 0.449 8.871", "Zr 0.001 0.000 11.181", "N 2.245 0.449 11.142", "N 0.002 0.000 13.470", "Zr 2.246 0.449 13.425", "Zr 0.003 0.000 15.735", "N 2.247 0.449 15.781", "Zr 2.245 0.451 18.149", "N 0.002 0.001 17.908", "Re 0.032 -0.020 20.010", "Re 4.919 -1.330 21.595", "Re 4.536 0.866 22.759"]}}, "run_times": ["r²SCAN+rVV10 relaxation of a clean slab (16 atoms): 335 s on 16 vCPUs (Intel Xeon).", "r²SCAN+rVV10 relaxation of whole layers, with the search for lower states, in the DFT code, 8 runs (17 to 19 atoms): 162 to 1,331 s each on 16 vCPUs (AMD EPYC, Intel Xeon).", "r²SCAN+rVV10 relaxation of whole layers from a shifted start, with no symmetry, in the DFT code, 7 runs (17 to 19 atoms): 84 to 302 s each on 16 vCPUs (AMD EPYC, Intel Xeon).", "PBEsol relaxation of a clean slab (16 atoms): 60 s on 16 vCPUs (Intel Xeon).", "PBEsol relaxation of whole layers, with the search for lower states, in the DFT code, 3 runs (17 to 19 atoms): 64 to 250 s each on 16 vCPUs (AMD EPYC, Intel Xeon).", "PBEsol relaxation of whole layers from a shifted start, with no symmetry, in the DFT code, 3 runs (17 to 19 atoms): 59 to 138 s each on 16 vCPUs (AMD EPYC, Intel Xeon).", "rev-vdW-DF2 relaxation of a clean slab (16 atoms): 21 s on 16 vCPUs (AMD EPYC).", "rev-vdW-DF2 relaxation of whole layers, with the search for lower states, in the DFT code, 3 runs (17 to 19 atoms): 88 to 238 s each on 16 vCPUs (AMD EPYC, Intel Xeon).", "rev-vdW-DF2 relaxation of whole layers from a shifted start, with no symmetry, in the DFT code, 3 runs (17 to 19 atoms): 106 to 184 s each on 16 vCPUs (AMD EPYC, Intel Xeon).", "RPBE relaxation of a clean slab (16 atoms): 52 s on 16 vCPUs (Intel Xeon).", "RPBE relaxation of whole layers, with the search for lower states, in the DFT code, 3 runs (17 to 19 atoms): 85 to 920 s each on 16 vCPUs (AMD EPYC, Intel Xeon).", "RPBE relaxation of whole layers from a shifted start, with no symmetry, in the DFT code, 3 runs (17 to 19 atoms): 66 to 118 s each on 16 vCPUs (AMD EPYC, Intel Xeon).", "r²SCAN+rVV10 single point of a clean slab, with the search for lower states, in the DFT code (16 atoms): 161 s on 16 vCPUs (AMD EPYC).", "r²SCAN+rVV10 states of a free atom in the DFT code (1 atoms): 32 s on 8 vCPUs (AMD EPYC).", "r²SCAN+rVV10 relaxation of a bulk metal in the DFT code (2 atoms): 18 s on 8 vCPUs (AMD EPYC).", "PBEsol single point of a clean slab, with the search for lower states, in the DFT code (16 atoms): 219 s on 16 vCPUs (Intel Xeon).", "PBEsol states of a free atom in the DFT code (1 atoms): 14 s on 8 vCPUs (AMD EPYC).", "PBEsol relaxation of a bulk metal in the DFT code (2 atoms): 11 s on 8 vCPUs (AMD EPYC).", "rev-vdW-DF2 single point of a clean slab, with the search for lower states, in the DFT code (16 atoms): 340 s on 16 vCPUs (Intel Xeon).", "rev-vdW-DF2 states of a free atom in the DFT code (1 atoms): 25 s on 8 vCPUs (AMD EPYC).", "rev-vdW-DF2 relaxation of a bulk metal in the DFT code (2 atoms): 15 s on 8 vCPUs (AMD EPYC).", "RPBE single point of a clean slab, with the search for lower states, in the DFT code (16 atoms): 247 s on 16 vCPUs (Intel Xeon).", "RPBE states of a free atom in the DFT code (1 atoms): 13 s on 8 vCPUs (AMD EPYC).", "RPBE relaxation of a bulk metal in the DFT code (2 atoms): 11 s on 8 vCPUs (AMD EPYC)."]}